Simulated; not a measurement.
{"formula": "Fr4Pd(PO4)2", "space_group": "P-1", "property": "orbital make-up of the electronic states", "method": {"name": "r²SCAN, with Löwdin's projections of the states", "program": "our DFT code", "known_error": "In our tests on 61 crystals, our DFT code and VASP agreed within 0.05 eV on a centre and 1 point on a share nine times in ten, but another choice of orbitals often changes a share by 10 to 60% of itself, and typically moves a centre by 0.1 eV, or by 0.3 for an early metal's d and 0.7 for a metal's p."}, "notes": ["Our DFT code projects the states on free atoms' orbitals, made orthogonal by Löwdin's method, and our own script averages over energy, so counts and shares are approximate.", "A shell's centre is the mean energy of the middle 80% of its filled states, over all its element's atoms, and its marks are the means around their 10% and 90% points. Its count includes its share of the bonds, so a formally empty shell has one too.", "What a shell has below the lowest energy that is counted, as in the 2s bands of N, O and F, is left out, so its count can be short.", "Energies are from the valence-band top, and states are counted down to −12 eV. A shell may have gaps between its marks, so its centre is a mean and needn't be a level. Weight in a distant band can pull a mark far out, and the centre too.", "The shares of the highest filled and the lowest empty state are means over any states that are degenerate with them. Those within 0.3 eV can differ, since a flatter band nearby can outweigh that state.", "The rest of the states lies in shells that aren't named, such as most elements' outer s, or in no orbital, as between the atoms. Most metals' empty p shells aren't projected on, so their neighbours' counts and shares take in part of that weight.", "The values leave out spin–orbit coupling.", "The remaining notes are on the crystal's structure and ground state.", "Nearly all the compounds of Fr from which the hull is built are copies of like elements' compounds, so a missing competing phase is likelier than usual.", "In our tests on compounds of Rh, Ir, Pd, Pt or Au with oxygen or a halogen, the gap in r²SCAN was typically 30 to 50% narrower than HSE06's, which may itself be too wide."], "caution": "The crystal's structure or ground state is in some doubt; see the notes after the results.", "structure": {"cell": {"a": 6.466, "b": 7.363, "c": 7.834, "alpha": 81.34, "beta": 71.22, "gamma": 72.56}, "sites": [["Fr", "2i", 0.2932, 0.7733, 0.5094], ["Fr", "2i", 0.3247, 0.2991, 0.1107], ["Pd", "1a", 0, 0, 0], ["P", "2i", 0.1324, 0.2436, 0.724], ["O", "2i", 0.1157, 0.7674, 0.1579], ["O", "2i", 0.1736, 0.2145, 0.5271], ["O", "2i", 0.2767, 0.0614, 0.8136], ["O", "2i", 0.183, 0.4224, 0.7539]], "relaxed_in": "r²SCAN", "starting_structure": "a guess, made by putting other elements into another crystal's structure, with its cell estimated from like compounds, by learned potentials and a fit to DFT's volumes"}, "values": {"filled_shells": {"Pd 4d": {"electrons_per_atom": 8.6, "centre_eV": -1.57, "lower_mark_eV": -5.1, "upper_mark_eV": -0.1}, "P 3p": {"electrons_per_atom": 1.1, "centre_eV": -5.2, "lower_mark_eV": -6.7, "upper_mark_eV": -2.5}, "O 2p": {"electrons_per_atom": 5.1, "centre_eV": -3.08, "lower_mark_eV": -6.5, "upper_mark_eV": -0.8}}, "shares_within_0.3_eV_of_the_valence_band_top_percent": {"O 2p": 51, "Pd 4d": 47, "the rest": 2}, "shares_within_0.3_eV_of_the_conduction_band_bottom_percent": {"Pd 4d": 50, "O 2p": 41, "P 3p": 2, "the rest": 8}, "shares_of_the_highest_filled_state_percent": {"O 2p": 54, "Pd 4d": 44, "the rest": 2}, "shares_of_the_lowest_empty_state_percent": {"Pd 4d": 50, "O 2p": 41, "P 3p": 2, "the rest": 8}}, "ground_state": {"method": "r²SCAN", "program": "our DFT code", "energy_above_hull_meV_per_atom": 0, "magnetic_order": "none"}, "notes_on_the_results": {"notes": ["The remaining notes are on the crystal's structure and ground state.", "The crystal's relaxation moved far from the starting structure."]}, "run_times": {"this_property": ["Our DFT code, r²SCAN single point with density of states (15 atoms, 80 k-points, 640-point k-mesh for the density of states): 61 s on 16 vCPUs (AMD EPYC)."]}}